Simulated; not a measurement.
{"material": "P6₃/mmc La(0001) on P4₂/mnm FeF₂(001)", "family": "metals on semiconductors and insulators", "design": {"substrate": "FeF2", "film": "La", "fit": 1}, "method": "Our DFT code. r²SCAN+rVV10 with PAW at 480 eV and a dipole correction, on two stoichiometric slabs that meet at one interface, in vacuum. A metal's slab is about 12 Å thick, and another's about 18 to 22 Å, or less in the densest crystals. The learned potential PET-MAD, with D3, thins the strained film, relaxes each slab's far face, and searches the placings of a few stored endings. It moves a magnetic metal, and some other magnets, only as a whole, and those thin as a usual metal does. For up to three pairs of endings, DFT then relaxes up to 6 Å on each side of the interface, with the rest of the film rigid, and the same atoms of each slab alone. The values are those of the pair with the highest work of separation less the cost of its two cuts, which is the potential's less what the bare slabs gain in DFT. Band edges are the unstrained bulk crystals' in HSE06, plus spin–orbit shifts from r²SCAN in VASP where an element is as heavy as Cu (in a magnet, only with Se, Br, Te or I). They are lined up by the atoms' potentials in each slab's middle, and followed to the interface along any field there. Where a metal's carriers enter r²SCAN's own bands, they are read just behind the relaxed atoms. The crystals were relaxed once beforehand in VASP's r²SCAN+rVV10, and PET-MAD ranked their faces.", "check_against_measurements": {"summary": "The barriers were compared with published measurements on 249 pairs, whatever face was measured and with a pair's two barriers related by its measured gap, and were 0.45 eV off for electrons and 0.53 for holes (root mean square), with the largest misses on wide gaps. Their differences between two substrates under one metal beat predicting none, though for electrons only narrowly without the gaps of over 5 eV, but those between two metals on one substrate didn't: they were 0.44 eV off against 0.38, though 70% of those measured at 0.2 eV or more had the right sign. The works were compared with those of 62 pairs, mostly from liquid drops on ceramics or glass and then raised by 28% (the median by which the solid metals' calculated surface energies exceed their liquids' measured surface tensions), and were 0.76 J/m² too high on average, most of all on nitrides, SiC and diamond, and their differences were worse than predicting none (1.04 against 0.54 J/m²). The dipole is unchecked. Where two metals' barriers were calculated to differ by 0.65 eV or more, the measured difference was typically a third of that, so a ranking of metals is the calculation's, and may not hold in real contacts. The 25 electron barriers that were calculated at 0.6 eV or less, with 1.5 eV or more for holes, were 0.5 eV too low on average. About a fifth of the library was added after this comparison: most of its magnets, ordered alloys and semimetals, every crystal of over 24 atoms, and those with Pr, Nd or a noble gas. Eleven electron barriers with those metals, seven of them Cr's, were then 0.77 eV off, or 0.43 without Cr on BN, which was 2.2 eV too low. Three more were stopped unfinished.", "properties": {"electron barrier": {"bar": "missed, with an error in a change of substrate of 0.63 eV, against a bar of 0.40 and 1.31 for predicting no change", "least_change_taken_as_resolved": "0.65 eV"}, "hole barrier": {"bar": "missed, with an error in a change of substrate of 0.80 eV, against a bar of 0.40 and 1.71 for predicting no change", "least_change_taken_as_resolved": "0.8 eV"}}, "failed": {"a barrier's change between two metals on one substrate": "an error of 0.44 eV, against a bar of 0.40 and 0.38 for predicting no change", "work of separation": "an error in a change of 1.04 J/m², against a bar of 0.45 and 0.54 for predicting no change"}}, "known_limit": "Against measurements of liquid metals on crystals with a gap, this method's works of separation did worse than predicting no change. They are those of ideal, clean faces, and can be many times the measured ones, above all on diamond, SiC and nitrides.", "no_result": "In the learned potential PET-MAD the two crystals' atoms mix at once, so the search found no abrupt interface.", "run_times": ["a step, with no result: 413 s on 16 vCPUs (AMD EPYC).", "r²SCAN+rVV10 potentials and edges of a bulk crystal in our DFT code (6 atoms): 6 s on 16 vCPUs (AMD EPYC).", "HSE06 band edges of a bulk crystal in our DFT code (6 atoms): 11 s on 16 vCPUs (AMD EPYC)."]}